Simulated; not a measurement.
{"series": "The (110) films of IrAl (CsCl type), with F on the upper face", "what_changes": "the thickness", "about": "These values are gathered from the members' own records, and the series may have further members that aren't given here. A pair of members is compared in the methods that have both. The methods disagree on it if two put it in opposite orders, each by more than any stated margin, and it's otherwise too close to tell if one is within that margin. Signs are counted likewise. A percentage is null where the mean size is within the margin. Agreement between methods doesn't show that they're right.", "quantities": [{"quantity": "the ballistic conductance per area along [001], in 1/(fΩ m²)", "methods_and_checks": ["Plane-wave DFT in VASP, for perfect, free-standing cuts through the crystal, relaxed in r²SCAN, and scaled to each other method's lattice. The cover has one atom in each repeat of the bare film, or 7.9 per nm². It's perfectly ordered, so it changes the bands but scatters nothing. Its atoms lie 3.0 Å apart, in rows that are 4.2 Å apart and run at 0° to [001] and 90° to [1-10]. PBEsol+SOC has spin–orbit coupling. Sizes are nominal. The ballistic conductance counts the open channels at 300 K, and isn't a resistivity. It hasn't been checked against measurements."], "members": [{"member": "0.64 nm, of Al3Ir3F", "r²SCAN": 0.862, "PBEsol": 0.861, "RPBE": 0.84, "PBEsol+SOC": 0.845}, {"member": "1.06 nm, of Al5Ir5F", "r²SCAN": 0.674, "PBEsol": 0.687, "RPBE": 0.67, "PBEsol+SOC": 0.672}], "agreement": {"margin": 0.01, "all methods": {"on_each_member's_sign": {"agree": 2, "disagree": 0}, "on_each_pair's_order": {"agree": 1, "disagree": 0}}, "PBEsol against r²SCAN": {"on_each_member's_sign": {"agree": 2, "disagree": 0}, "on_each_pair's_order": {"agree": 1, "disagree": 0}, "mean_difference": 0.006, "mean_absolute_difference_as_percent_of_the_mean_size": 0.9, "mean_absolute_difference_in_changes_between_members_as_percent_of_their_mean_size": 7.4}, "RPBE against r²SCAN": {"on_each_member's_sign": {"agree": 2, "disagree": 0}, "on_each_pair's_order": {"agree": 1, "disagree": 0}, "mean_difference": -0.013, "mean_absolute_difference_as_percent_of_the_mean_size": 1.7, "mean_absolute_difference_in_changes_between_members_as_percent_of_their_mean_size": 9.6}, "PBEsol+SOC against r²SCAN": {"on_each_member's_sign": {"agree": 2, "disagree": 0}, "on_each_pair's_order": {"agree": 1, "disagree": 0}, "mean_difference": -0.0095, "mean_absolute_difference_as_percent_of_the_mean_size": 1.2, "mean_absolute_difference_in_changes_between_members_as_percent_of_their_mean_size": 8.0}}}, {"quantity": "the ballistic conductance per area along [1-10], in 1/(fΩ m²)", "methods_and_checks": ["Plane-wave DFT in VASP, for perfect, free-standing cuts through the crystal, relaxed in r²SCAN, and scaled to each other method's lattice. The cover has one atom in each repeat of the bare film, or 7.9 per nm². It's perfectly ordered, so it changes the bands but scatters nothing. Its atoms lie 3.0 Å apart, in rows that are 4.2 Å apart and run at 0° to [001] and 90° to [1-10]. PBEsol+SOC has spin–orbit coupling. Sizes are nominal. The ballistic conductance counts the open channels at 300 K, and isn't a resistivity. It hasn't been checked against measurements."], "members": [{"member": "0.64 nm, of Al3Ir3F", "r²SCAN": 0.466, "PBEsol": 0.463, "RPBE": 0.443, "PBEsol+SOC": 0.447}, {"member": "1.06 nm, of Al5Ir5F", "r²SCAN": 0.362, "PBEsol": 0.367, "RPBE": 0.355, "PBEsol+SOC": 0.359}], "agreement": {"margin": 0.009, "all methods": {"on_each_member's_sign": {"agree": 2, "disagree": 0}, "on_each_pair's_order": {"agree": 1, "disagree": 0}}, "PBEsol against r²SCAN": {"on_each_member's_sign": {"agree": 2, "disagree": 0}, "on_each_pair's_order": {"agree": 1, "disagree": 0}, "mean_difference": 0.001, "mean_absolute_difference_as_percent_of_the_mean_size": 1.0, "mean_absolute_difference_in_changes_between_members_as_percent_of_their_mean_size": 7.7}, "RPBE against r²SCAN": {"on_each_member's_sign": {"agree": 2, "disagree": 0}, "on_each_pair's_order": {"agree": 1, "disagree": 0}, "mean_difference": -0.015, "mean_absolute_difference_as_percent_of_the_mean_size": 3.6, "mean_absolute_difference_in_changes_between_members_as_percent_of_their_mean_size": 15.4}, "PBEsol+SOC against r²SCAN": {"on_each_member's_sign": {"agree": 2, "disagree": 0}, "on_each_pair's_order": {"agree": 1, "disagree": 0}, "mean_difference": -0.011, "mean_absolute_difference_as_percent_of_the_mean_size": 2.7, "mean_absolute_difference_in_changes_between_members_as_percent_of_their_mean_size": 15.4}}}, {"quantity": "the adsorption energy over half a molecule, in eV", "methods_and_checks": ["Plane-wave DFT in VASP, for perfect, free-standing cuts through the crystal, relaxed in r²SCAN, and scaled to each other method's lattice. The cover has one atom in each repeat of the bare film, or 7.9 per nm². It's perfectly ordered, so it changes the bands but scatters nothing. Its atoms lie 3.0 Å apart, in rows that are 4.2 Å apart and run at 0° to [001] and 90° to [1-10]. PBEsol+SOC has spin–orbit coupling. Sizes are nominal. The ballistic conductance counts the open channels at 300 K, and isn't a resistivity. It hasn't been checked against measurements."], "members": [{"member": "0.64 nm, of Al3Ir3F", "r²SCAN": -3.57, "PBEsol": -3.37, "RPBE": -3.14}, {"member": "1.06 nm, of Al5Ir5F", "r²SCAN": -3.58, "PBEsol": -3.38, "RPBE": -3.15}], "agreement": {"margin": 0.03, "all methods": {"on_each_member's_sign": {"agree": 2, "disagree": 0}, "on_each_pair's_order": {"agree": 0, "disagree": 0, "too_close_to_tell": 1}}, "PBEsol against r²SCAN": {"on_each_member's_sign": {"agree": 2, "disagree": 0}, "on_each_pair's_order": {"agree": 0, "disagree": 0, "too_close_to_tell": 1}, "mean_difference": 0.2, "mean_absolute_difference_as_percent_of_the_mean_size": 5.6, "mean_absolute_difference_in_changes_between_members_as_percent_of_their_mean_size": null}, "RPBE against r²SCAN": {"on_each_member's_sign": {"agree": 2, "disagree": 0}, "on_each_pair's_order": {"agree": 0, "disagree": 0, "too_close_to_tell": 1}, "mean_difference": 0.43, "mean_absolute_difference_as_percent_of_the_mean_size": 12.0, "mean_absolute_difference_in_changes_between_members_as_percent_of_their_mean_size": null}}}]}